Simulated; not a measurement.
{"series": "N₂ molecules in amorphous In–Ga–Zn oxides in which Zn is 1/3 of the cations", "what_changes": "how much of the rest is Ga, in place of In, and the rate of cooling where the members' names differ in it", "about": "These values are gathered from the members' own records, and the series may have further members that aren't given here. A pair of members is compared in the methods that have both. The methods disagree on it if two put it in opposite orders, each by more than any stated margin, and it's otherwise too close to tell if one is within that margin. Signs are counted likewise. A percentage is null where the mean size is within the margin. Agreement between methods doesn't show that they're right.", "quantities": [{"quantity": "the mean over sites of the barrier of the lowest hop found at charge 0 (N₂ moves to another place), in eV", "methods_and_checks": ["Plane-wave PAW DFT in our DFT code, in periodic amorphous cells of about 72 metal atoms that a learned potential quenched and r²SCAN relaxed. r²SCAN found the structures, and the hybrids are single points there. DD-PBE0 has 1/ε∞ of exact exchange, and HISS is a double range-separated hybrid. Each site is an O that was chosen beside its cell's widest void. \"HSE06, relaxed\" is no single point, but has each structure converged again in HSE06. At each charge DFT relaxed starting structures about the site. Where a first round of those gave a form of the wanted sort, with an even number of electrons, a learned potential proposed more. The lowest form of that sort was taken, which needn't be the lowest in the cell. Where hops were searched, it then settled, step by step, into any lower minimum that it reaches with its charge kept, either over less than 0.2 eV or, if that minimum is no hop away, by a way no higher than its lowest hop. The film wasn't annealed about it. Only whole, neutral N₂ was searched. The first starts lay within about 3.5 Å of the chosen O, and were followed wherever they relaxed to. No dispersion correction was added, which would lower a molecule's energy in the film. Its turning and rattling are treated as harmonic vibrations, which is crude in a wide void. A hop moves the defect by over 1.5 Å, or changes which anions are bonded to each other. It keeps its charge all the way, and in r²SCAN has a barrier back of at least 0.15 eV. Ways on which the charge leaves for a band weren't aimed at, and don't count. A hop may only cross the void that it's in, and leaving that can take several times as much, so the lowest doesn't show how mobile it is. It starts beside its cell's widest void, so the barriers to leaving that are probably higher than those between narrower places. A hop's barrier is r²SCAN's highest saddle over the start, with no zero-point energy or correction for images. Where it has several, those within 0.1 eV of that one were tested too, and some lower ones, as where its prefactor is large. Its rate adds the waiting time over any of them that lengthens the wait by a quarter or more in some method. An untested one may still be the slowest. A rate is along that one way, and counts no time in any minimum but the start. A hop's end may fall further. A single hop may be undone, so these aren't the activation energies of diffusion. A hop is a site's lowest of its sort in r²SCAN, even where the defect would sooner ionise. A site has no value where none of that sort was converged, and may have none where its search suggests a lower one, so those that have one needn't be typical. Nor has it one in a method in which the hop is shallow, with a filled level at its start or a counted saddle over the conduction edge or within 0.3 eV of it. Of a site's hops that end with the same sort of bonds among anions, only the lowest counts, and none does where a lower way was left unjoined. Two sites that lead to one form and hop count once. The methods share their sites, so they can agree on a difference that is only the sites' scatter. At 14 sites of seven such defects in two compositions, r²SCAN's search was repeated with about twice the starts and paths. Two, of F and Cl in an O's place, found lower starts and hadn't ended. Of the others' 14 lowest barriers, eight stayed within 0.05 eV, and six fell, by 3 to 23%, so a lower hop is often missed. Converged again in cells four times as large, in r²SCAN at the lower cutoff, 13 barriers moved by 0.06 eV (root mean square; 4% of their mean), and one of them by about 20%. Another, which moves 26 atoms, didn't converge there. At the same structures, 94 r²SCAN barriers, none of them O₂'s, differed in VASP by 0.05 eV (root mean square; 4% of their mean), and the oxide ion's by 9%. Against the RPA at the same structures, 131 barriers of F, Cl, N₂ and the oxide ion differed by 8% in r²SCAN, 4% in HSE06, 5% in DD-PBE0 and 14% in HISS (root mean squares, over their mean of 1.3 eV). These defects' prefactors weren't tested, and nor was the harmonic approximation. We know of no measured barrier or rate that is surely this defect's, so these values are unchecked."], "members": [{"member": "In:Ga:Zn = 2:0:1, cooled at 30 K/ps", "note": "Over 8 of 8 sites, with a standard error of about 0.19.", "r²SCAN": 1.35, "HSE06": 1.28, "DD-PBE0": 1.28, "HISS": 1.23}, {"member": "In:Ga:Zn = 5:1:3, cooled at 10 K/ps", "note": "Over 6 of 6 sites, with a standard error of about 0.33.", "r²SCAN": 1.4, "HSE06": 1.4, "DD-PBE0": 1.4}, {"member": "In:Ga:Zn = 3:1:2, cooled at 10 K/ps", "note": "Over 6 of 7 sites, with a standard error of about 0.35.", "r²SCAN": 1.68, "HSE06": 1.67, "DD-PBE0": 1.66, "HISS": 1.64, "HSE06, relaxed": 1.67}, {"member": "In:Ga:Zn = 4:2:3, cooled at 10 K/ps", "note": "Over 6 of 6 sites, with a standard error of about 0.27.", "r²SCAN": 1.91, "HSE06": 1.92, "DD-PBE0": 1.92, "HISS": 1.97, "HSE06, relaxed": 1.92}, {"member": "In:Ga:Zn = 1:1:1, cooled at 10 K/ps", "note": "Over 8 of 8 sites, with a standard error of about 0.32.", "r²SCAN": 1.63, "HSE06": 1.68, "DD-PBE0": 1.68, "HISS": 1.76, "HSE06, relaxed": 1.67}, {"member": "In:Ga:Zn = 1:3:2, cooled at 10 K/ps", "note": "Over 8 of 8 sites, with a standard error of about 0.32.", "r²SCAN": 1.7, "HSE06": 1.76, "DD-PBE0": 1.77, "HISS": 1.82}, {"member": "In:Ga:Zn = 0:2:1, cooled at 10 K/ps", "note": "Over 8 of 8 sites, with a standard error of about 0.19.", "r²SCAN": 1.34, "HISS": 1.44}]}, {"quantity": "the mean over sites of log10 of the rate per second of the lowest hop found at charge 0 (N₂ moves to another place), at 400 °C", "methods_and_checks": ["Plane-wave PAW DFT in our DFT code, in periodic amorphous cells of about 72 metal atoms that a learned potential quenched and r²SCAN relaxed. r²SCAN found the structures, and the hybrids are single points there. DD-PBE0 has 1/ε∞ of exact exchange, and HISS is a double range-separated hybrid. Each site is an O that was chosen beside its cell's widest void. \"HSE06, relaxed\" is no single point, but has each structure converged again in HSE06. At each charge DFT relaxed starting structures about the site. Where a first round of those gave a form of the wanted sort, with an even number of electrons, a learned potential proposed more. The lowest form of that sort was taken, which needn't be the lowest in the cell. Where hops were searched, it then settled, step by step, into any lower minimum that it reaches with its charge kept, either over less than 0.2 eV or, if that minimum is no hop away, by a way no higher than its lowest hop. The film wasn't annealed about it. Only whole, neutral N₂ was searched. The first starts lay within about 3.5 Å of the chosen O, and were followed wherever they relaxed to. No dispersion correction was added, which would lower a molecule's energy in the film. Its turning and rattling are treated as harmonic vibrations, which is crude in a wide void. A hop moves the defect by over 1.5 Å, or changes which anions are bonded to each other. It keeps its charge all the way, and in r²SCAN has a barrier back of at least 0.15 eV. Ways on which the charge leaves for a band weren't aimed at, and don't count. A hop may only cross the void that it's in, and leaving that can take several times as much, so the lowest doesn't show how mobile it is. It starts beside its cell's widest void, so the barriers to leaving that are probably higher than those between narrower places. A hop's barrier is r²SCAN's highest saddle over the start, with no zero-point energy or correction for images. Where it has several, those within 0.1 eV of that one were tested too, and some lower ones, as where its prefactor is large. Its rate adds the waiting time over any of them that lengthens the wait by a quarter or more in some method. An untested one may still be the slowest. A rate is along that one way, and counts no time in any minimum but the start. A hop's end may fall further. A single hop may be undone, so these aren't the activation energies of diffusion. A hop is a site's lowest of its sort in r²SCAN, even where the defect would sooner ionise. A site has no value where none of that sort was converged, and may have none where its search suggests a lower one, so those that have one needn't be typical. Nor has it one in a method in which the hop is shallow, with a filled level at its start or a counted saddle over the conduction edge or within 0.3 eV of it. Of a site's hops that end with the same sort of bonds among anions, only the lowest counts, and none does where a lower way was left unjoined. Rates are from harmonic transition-state theory with quantum modes and no thermal expansion, times Skodje and Truhlar's tunnelling factor for a parabolic barrier. A prefactor is one saddle's rate divided by exp(−barrier/kT), so it includes the zero-point energy, which the barrier leaves out. Every method's rate has r²SCAN's prefactor, in which any other mode within 15 cm⁻¹ of zero counts as 15. Two sites that lead to one form and hop count once. The methods share their sites, so they can agree on a difference that is only the sites' scatter. At 14 sites of seven such defects in two compositions, r²SCAN's search was repeated with about twice the starts and paths. Two, of F and Cl in an O's place, found lower starts and hadn't ended. Of the others' 14 lowest barriers, eight stayed within 0.05 eV, and six fell, by 3 to 23%, so a lower hop is often missed. Converged again in cells four times as large, in r²SCAN at the lower cutoff, 13 barriers moved by 0.06 eV (root mean square; 4% of their mean), and one of them by about 20%. Another, which moves 26 atoms, didn't converge there. At the same structures, 94 r²SCAN barriers, none of them O₂'s, differed in VASP by 0.05 eV (root mean square; 4% of their mean), and the oxide ion's by 9%. Against the RPA at the same structures, 131 barriers of F, Cl, N₂ and the oxide ion differed by 8% in r²SCAN, 4% in HSE06, 5% in DD-PBE0 and 14% in HISS (root mean squares, over their mean of 1.3 eV). These defects' prefactors weren't tested, and nor was the harmonic approximation. We know of no measured barrier or rate that is surely this defect's, so these values are unchecked."], "members": [{"member": "In:Ga:Zn = 2:0:1, cooled at 30 K/ps", "note": "Over 8 of 8 sites, with a standard error of about 1.51.", "r²SCAN": 2.2, "HSE06": 2.6, "DD-PBE0": 2.6, "HISS": 3.0}, {"member": "In:Ga:Zn = 5:1:3, cooled at 10 K/ps", "note": "Over 6 of 6 sites, with a standard error of about 2.46.", "r²SCAN": 1.7, "HSE06": 1.7, "DD-PBE0": 1.7, "HISS": 1.5}, {"member": "In:Ga:Zn = 3:1:2, cooled at 10 K/ps", "note": "Over 6 of 7 sites, with a standard error of about 2.87.", "r²SCAN": -0.4, "HSE06": -0.4, "DD-PBE0": -0.3, "HISS": -0.1, "HSE06, relaxed": -0.4}, {"member": "In:Ga:Zn = 4:2:3, cooled at 10 K/ps", "note": "Over 6 of 6 sites, with a standard error of about 1.68.", "r²SCAN": -1.8, "HSE06": -1.9, "DD-PBE0": -1.9, "HISS": -2.4, "HSE06, relaxed": -1.8}, {"member": "In:Ga:Zn = 1:1:1, cooled at 10 K/ps", "note": "Over 8 of 8 sites, with a standard error of about 2.35.", "r²SCAN": 0.0, "HSE06": -0.4, "DD-PBE0": -0.4, "HISS": -1.0, "HSE06, relaxed": -0.4}, {"member": "In:Ga:Zn = 1:3:2, cooled at 10 K/ps", "note": "Over 6 of 8 sites, with a standard error of about 2.68. Those that have it needn't be typical.", "r²SCAN": -1.5, "HSE06": -2.0, "DD-PBE0": -2.0, "HISS": -2.5, "HSE06, relaxed": -2.0}, {"member": "In:Ga:Zn = 0:2:1, cooled at 10 K/ps", "note": "Over 8 of 8 sites, with a standard error of about 1.58.", "r²SCAN": 2.1, "HSE06": 1.6, "DD-PBE0": 1.6, "HISS": 1.4, "HSE06, relaxed": 1.6}], "agreement": {"margin": 4.06, "all methods": {"on_each_member's_sign": {"agree": 0, "disagree": 0, "too_close_to_tell": 7}, "on_each_pair's_order": {"agree": 0, "disagree": 0, "too_close_to_tell": 21}}, "HSE06 against r²SCAN": {"on_each_member's_sign": {"agree": 0, "disagree": 0, "too_close_to_tell": 7}, "on_each_pair's_order": {"agree": 0, "disagree": 0, "too_close_to_tell": 21}, "mean_difference": -0.157, "mean_absolute_difference_as_percent_of_the_mean_size": null, "mean_absolute_difference_in_changes_between_members_as_percent_of_their_mean_size": null}, "DD-PBE0 against r²SCAN": {"on_each_member's_sign": {"agree": 0, "disagree": 0, "too_close_to_tell": 7}, "on_each_pair's_order": {"agree": 0, "disagree": 0, "too_close_to_tell": 21}, "mean_difference": -0.143, "mean_absolute_difference_as_percent_of_the_mean_size": null, "mean_absolute_difference_in_changes_between_members_as_percent_of_their_mean_size": null}, "HISS against r²SCAN": {"on_each_member's_sign": {"agree": 0, "disagree": 0, "too_close_to_tell": 7}, "on_each_pair's_order": {"agree": 0, "disagree": 0, "too_close_to_tell": 21}, "mean_difference": -0.343, "mean_absolute_difference_as_percent_of_the_mean_size": null, "mean_absolute_difference_in_changes_between_members_as_percent_of_their_mean_size": null}, "HSE06, relaxed against r²SCAN": {"on_each_member's_sign": {"agree": 0, "disagree": 0, "too_close_to_tell": 5}, "on_each_pair's_order": {"agree": 0, "disagree": 0, "too_close_to_tell": 10}, "mean_difference": -0.28, "mean_absolute_difference_as_percent_of_the_mean_size": null, "mean_absolute_difference_in_changes_between_members_as_percent_of_their_mean_size": null}}}, {"quantity": "the mean over sites of the formation energy at charge 0, in eV", "methods_and_checks": ["Plane-wave PAW DFT in our DFT code, in periodic amorphous cells of about 72 metal atoms that a learned potential quenched and r²SCAN relaxed. r²SCAN found the structures, and the hybrids are single points there. DD-PBE0 has 1/ε∞ of exact exchange, and HISS is a double range-separated hybrid. Each site is an O that was chosen beside its cell's widest void. \"HSE06, relaxed\" is no single point, but has each structure converged again in HSE06. At each charge DFT relaxed starting structures about the site. Where a first round of those gave a form of the wanted sort, with an even number of electrons, a learned potential proposed more. The lowest form of that sort was taken, which needn't be the lowest in the cell. Where hops were searched, it then settled, step by step, into any lower minimum that it reaches with its charge kept, either over less than 0.2 eV or, if that minimum is no hop away, by a way no higher than its lowest hop. The film wasn't annealed about it. Only whole, neutral N₂ was searched. The first starts lay within about 3.5 Å of the chosen O, and were followed wherever they relaxed to. No dispersion correction was added, which would lower a molecule's energy in the film. Its turning and rattling are treated as harmonic vibrations, which is crude in a wide void. A formation energy counts from the free molecule at rest. A site that has no such form, as one that traps nothing, has no value. Two sites that lead to one form count once. The methods share their sites, so they can agree on a difference that is only the sites' scatter. At 30 sites of ten such defects in three compositions, r²SCAN's search was repeated with up to twice the starts and other random shakes. Of their 55 forms, 51 kept their energy within 0.05 eV. The other four differed by 0.3 to 0.5 eV (20 to 35% of r²SCAN's mean gap), two each way, so a search can miss a lower form. In cells four times as large, relaxed again in r²SCAN at the lower cutoff and with no new search, 55 formation energies moved by 0.13 eV, and 39 levels by 0.12 (root mean squares; both about 9% of that gap). Those of charged added O, of two holes and of two trapped electrons moved by up to 0.5. At the same structures, 16 r²SCAN levels differed in VASP by 0.04 eV, and 47 formation energies by 0.08 (root mean squares; 3 and 6% of that gap). No energy or level of this defect in an amorphous film was compared with a measurement, so those and their trends with composition are unchecked."], "members": [{"member": "In:Ga:Zn = 2:0:1, cooled at 30 K/ps", "note": "Over 7 of 8 sites, with a standard error of about 0.14. Hops were searched at 7 sites, which lets a form settle lower.", "r²SCAN": 1.15, "HSE06": 1.53, "DD-PBE0": 1.51, "HISS": 1.35, "HSE06, relaxed": 1.53}, {"member": "In:Ga:Zn = 5:1:3, cooled at 10 K/ps", "note": "Over 5 of 6 sites, with a standard error of about 0.25. Hops were searched at 6 sites, which lets a form settle lower.", "r²SCAN": 1.15, "HSE06": 1.56, "DD-PBE0": 1.54, "HISS": 1.43, "HSE06, relaxed": 1.56}, {"member": "In:Ga:Zn = 3:1:2, cooled at 10 K/ps", "note": "Over 7 of 7 sites, with a standard error of about 0.27. Hops were searched at 7 sites, which lets a form settle lower."}, {"member": "In:Ga:Zn = 4:2:3, cooled at 10 K/ps", "note": "Over 6 of 6 sites, with a standard error of about 0.16. Hops were searched at 6 sites, which lets a form settle lower.", "r²SCAN": 1.3, "HSE06": 1.72, "DD-PBE0": 1.69, "HISS": 1.6, "HSE06, relaxed": 1.71}, {"member": "In:Ga:Zn = 1:1:1, cooled at 10 K/ps", "note": "Over 8 of 8 sites, with a standard error of about 0.19. Hops were searched at 8 sites, which lets a form settle lower.", "r²SCAN": 0.83, "HSE06": 1.2, "DD-PBE0": 1.17, "HISS": 1.07, "HSE06, relaxed": 1.2}, {"member": "In:Ga:Zn = 1:3:2, cooled at 10 K/ps", "note": "Over 8 of 8 sites, with a standard error of about 0.11. Hops were searched at 8 sites, which lets a form settle lower.", "r²SCAN": 0.92, "HSE06": 1.31, "HISS": 1.19, "HSE06, relaxed": 1.31}, {"member": "In:Ga:Zn = 0:2:1, cooled at 10 K/ps", "note": "Over 8 of 8 sites, with a standard error of about 0.13. Hops were searched at 8 sites, which lets a form settle lower.", "r²SCAN": 0.52, "HSE06": 0.89, "DD-PBE0": 0.85, "HISS": 0.79, "HSE06, relaxed": 0.89}]}]}